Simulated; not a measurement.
{"capacitor": "A film of wurtzite AlN (0001), 8 cation planes thick, at the polar bulk's lattice, between W(110) electrodes, polarised upwards, with one N vacancy in the layer of cation plane 3", "model": "It's a periodic stack at 0 K, which starts as one domain with abrupt, coherent interfaces, though the search may move their outermost anions. One slab of the electrode joins the film's top to the next image's bottom, which shorts the capacitor. The cell's area is 41.6 Å², each plane has 5 of the film's cations, and the electrodes are strained onto it. Unless a change is named, the film starts stoichiometric, in whole bilayers. Polarisation is counted from the flat, layered form's, so it points to the metal-polar face.", "method": "Plane-wave PAW DFT in VASP 6.6.1 at 520 eV, with 4 irreducible k-points, Gaussian smearing of 0.15 eV and no spin. For each face the learned potential PET-MAD proposed structures, from a basin-hopping search of the registry and the outermost atoms' places, at one orientation of the electrode. Where it found several low ones, they were ranked by three DFT steps each, in a film of 6 cation planes whose middle was held as in the bulk. The whole stack's atoms and its third cell vector were then relaxed in r²SCAN+rVV10, with PET-MAD proposing the steps. Every other method is a single point on that structure. In that relaxed stack PET-MAD tried 5 anions to take. After three DFT steps its best starts had 0.00 eV and 0.01 eV (from the unrelaxed site) over the one that was relaxed in r²SCAN+rVV10, as a neutral cell. The defect repeats every 42 Å² (2.4×10¹⁴ cm⁻²), with its nearest image 5.4 Å away. A defect can trade electrons with the electrodes, and a charged one is then a sheet of charge, which can cost more than a dilute one would. The N goes to N₂ at 0 K, with no zero-point energy or correction of the molecule's binding. Where atoms took each other's sites, the defect is given where it ended. The emptied site is carried with the cation planes beside it. The bands' shifts are those of the electrostatic potential at the cations. A barrier is the distance from the Fermi level to the film's band edge, extrapolated to its outermost cations along the straight line of the electrostatic potential at its middle's atoms, whose slope is the field. In a polar (001) fluorite that line is fitted with a tail from each face, which falls to 31% a plane, so its field is the one that the middle would have without the faces' distortions. r²SCAN+rVV10's edges are those of a crystal that repeats the film's middle, on a Γ-centred mesh and without spin–orbit coupling. A layer's offset is null where it lacks a fifth or more of the bulk's anions.", "known_errors": "These energies have no measured values to be checked against. Faces of nearly the same energy can have very different barriers, and the search can miss a lower one. Between HfO₂, Hf₀.₅Zr₀.₅O₂ and ZrO₂ on one electrode, beyond the usual shift between those films, 30% of the barriers differed by over 0.25 eV (14% of their mean), and the worst by 2.5 eV, which can reverse the change on switching. So such a difference may come from the face that was found, and not from the film or electrode.", "numerical_checks": "The relaxation took 6 DFT points, and left a largest force of 0.029 eV/Å. A single point with spin ended with no moment over 0.05 µB.", "the_film's_bulk": {"lattice": "stress-free", "atoms_in_its_cell": 4, "that_cell's_r²SCAN+rVV10_edges_A": [3.101, 3.101, 4.968], "angles_deg": [90.0, 90.0, 120.0], "gaps_eV": {"r²SCAN+rVV10": 4.93, "PBEsol": 4.22, "LDA": 4.32, "RPBE": 4.34, "TASK": 6.01, "HSE06": 5.67}, "the_polar_phase's_r²SCAN+rVV10_polarisation_across_the_film_uC_per_cm2": 135.2, "its_PBEsol_optical_permittivity": 4.7}, "the_electrodes": {"crystal": "bcc W", "face": "W(110)", "r²SCAN+rVV10_bulk_a_b_c_A": [3.153, 3.153, 3.153], "principal_strains_to_fit_the_film_percent": [0.4, -1.7], "atomic_planes": 5, "atoms_in_its_first_plane": {"W": 6}}, "energy_to_make_it_eV": {"r²SCAN+rVV10": 5.91, "PBEsol": 5.33, "LDA": 5.81, "RPBE": 4.74, "the_methods_agree_in_sign": "yes", "PBEsol_on_a_finer_k-mesh": 5.3}, "without_the_defect": {"outcome": "It stays polar, with 102% of the bulk's polarisation across its middle.", "r²SCAN+rVV10_barriers_at_the_bottom_and_top_eV": {"for_electrons": [2.1, 2.96], "for_holes": [2.85, 1.99]}, "r²SCAN+rVV10_upward_field_MV_per_cm": 4.9}, "r²SCAN+rVV10_surroundings": {"the_emptied_site": {"height_above_the_bottom_cation_plane_A": 4.39, "its_nearest_atoms_before_A": "Al 1.88; Al 1.88; Al 1.89; Al 1.89", "and_after_A": "Al 1.91; Al 1.91; Al 1.91; Al 2.02; N 3.00"}, "electrons_that_the_electrode's_own_atoms_gain_at_the_bottom_and_top_by_Bader": [0.37, 0.06], "cation_planes_from_the_bottom": {"height_A": [0.0, 2.45, 4.98, 7.48, 9.98, 12.47, 14.97, 17.51], "cations'_offset_above_their_layer's_anions_A": [0.5, 0.5, null, 0.62, 0.62, 0.62, 0.62, 0.66], "that_offset_in_the_bulk_A": [0.59, 0.59, 0.59, 0.59, 0.59, 0.59, 0.59, 0.59], "states_at_the_Fermi_level_per_eV_and_cation": [0.01, 0.0011, 0.00065, 4.8e-05, 4.2e-05, 0.00048, 0.0036, 0.02], "cations'_mean_Bader_charge_e": [2.39, 2.36, 2.09, 2.39, 2.39, 2.39, 2.39, 2.18], "that_offset_without_the_defect_A": [0.6, 0.6, 0.6, 0.6, 0.6, 0.6, 0.6, 0.64], "the_defect's_shift_of_the_bands_against_the_Fermi_level_eV": [-0.17, -0.87, -1.48, -1.08, -0.81, -0.55, -0.3, -0.09]}}, "r²SCAN+rVV10_structure": {"formula": "N39Al40W30", "cell_A": [[0.0, 5.371, 0.0], [-7.752, 2.685, 0.0], [4.302, -0.87, 31.598]], "only_these_atoms_are_printed": "those within 4.5 Å of the defect", "the_emptied_site_x_y_z_A": [-3.03, 3.54, 4.39], "atoms_x_y_z_A": "N -6.15 5.32 1.92; N -7.67 8.02 1.94; N -1.47 2.68 1.94; N -4.58 2.66 1.96; N -3.03 5.33 1.98; Al -3.02 3.55 2.37; Al -1.47 0.87 2.45; Al -4.59 6.21 2.46; Al -7.67 6.24 2.49; Al -6.13 3.55 2.50; N -1.48 0.87 4.37; N -4.58 6.23 4.38; N -6.12 3.56 4.40; N -7.68 6.24 4.40; Al -3.02 5.37 4.97; Al -4.60 2.64 4.98; Al -7.68 2.66 4.98; Al -1.45 2.64 4.98; Al -6.13 5.34 4.99; N -3.03 5.33 6.84; N -1.48 2.66 6.85; N -4.57 2.66 6.86; N -6.13 5.35 6.87; N -7.68 2.66 6.87; Al -1.47 0.86 7.47; Al -6.13 3.56 7.48; Al -3.03 3.55 7.48; Al -4.58 6.23 7.48; Al -7.68 6.24 7.48"}, "run_times": ["r²SCAN+rVV10 relaxation of the film's bulk crystal in VASP (4 atoms): 126 s on 32 vCPUs (AMD EPYC).", "r²SCAN+rVV10, PBEsol, LDA, RPBE, TASK band edges of the film's bulk crystal in VASP (4 atoms): 22 s on 32 vCPUs (AMD EPYC).", "HSE06 band edges of the film's bulk crystal in VASP (4 atoms): 49 s on 32 vCPUs (AMD EPYC).", "r²SCAN+rVV10 Berry phases and PBEsol optical permittivity of the film's bulk crystal in VASP (4 atoms): 206 s on 32 vCPUs (Intel Xeon).", "r²SCAN+rVV10 relaxation of an electrode's bulk crystal in VASP (2 atoms): 181 s on 16 vCPUs (AMD EPYC).", "r²SCAN+rVV10 relaxation and single points of a molecule in VASP (2 atoms): 178 s on 16 vCPUs (AMD EPYC).", "search for an interface's structure with the learned potential PET-MAD, 2 runs (70 atoms): 267 to 403 s each on 32 vCPUs (AMD EPYC).", "first relaxation of a capacitor with the learned potential PET-MAD, 3 runs (90 to 110 atoms): 15 to 25 s each on 8 vCPUs (AMD EPYC, Intel Xeon).", "r²SCAN+rVV10 relaxation of a capacitor in VASP, with steps from PET-MAD, 6 runs (90 to 110 atoms): 609 to 2,093 s each on 32 vCPUs (AMD EPYC, Intel Xeon).", "search for a defect's site with the learned potential PET-MAD (110 atoms): 78 s on 32 vCPUs (AMD EPYC).", "r²SCAN+rVV10 single point of a capacitor in VASP, with Bader charges by critic2, 2 runs (109 to 110 atoms): 380 to 388 s each on 32 vCPUs (AMD EPYC, Intel Xeon).", "PBEsol, LDA, RPBE single points of a capacitor in VASP, 2 runs (109 to 110 atoms): 363 to 394 s each on 32 vCPUs (AMD EPYC).", "PBEsol single point of a capacitor in VASP, 2 runs (109 to 110 atoms): 301 to 324 s each on 32 vCPUs (AMD EPYC).", "r²SCAN+rVV10 single point of a capacitor with spin in VASP, 2 runs (109 to 110 atoms): 674 to 1,757 s each on 32 vCPUs (AMD EPYC).", "TASK single point of a capacitor in VASP (110 atoms): 414 s on 32 vCPUs (AMD EPYC).", "r²SCAN+rVV10 band edges and Berry phase of a crystal that repeats the film's middle in VASP (4 atoms): 57 s on 32 vCPUs (AMD EPYC)."]}